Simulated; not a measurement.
{"material": "P4₂/nmc Zn₃P₂(001) on P-42m AgIn₅Se₈(001)", "family": "junctions of semiconductors and insulators", "design": {"substrate": "AgIn5Se8", "film": "Zn3P2", "fit": 1}, "method": "One abrupt interface between two stoichiometric slabs in vacuum, at 0 K, with the film strained to the substrate. Indices are on the axes of each space group's standard setting. Each crystal was relaxed beforehand in r²SCAN+rVV10 in VASP. The learned potential PET-MAD ranked its faces and endings, and with D3 chose the arrangement, and but for magnetic metals and some other magnets set the film's thinning and inner displacements and each slab's far face, which DFT holds as they are. r²SCAN+rVV10 in our DFT code (PAW, 480 eV, dipole correction) relaxed up to 6 Å on each side of the interface, and the same atoms of each slab alone, for up to three pairs of endings. The values are those of the pair with the highest work of separation less the cost of its two cuts, which is the potential's less what the bare slabs gain in DFT. Band edges are those of the unstrained bulk crystals in HSE06, plus any spin–orbit shift from r²SCAN in VASP, lined up by the atoms' potentials in each slab's middle, and followed to the interface along any field there.", "check_against_measurements": {"summary": "The valence offsets were compared with published measurements on 103 pairs, whatever face was measured, and the conduction offsets on 40, many of them derived from measured gaps. They were 0.91 and 0.93 eV off (root mean square). Half of the valence offsets were within 0.38 eV, but 19 missed by over 1 eV, and the worst by 3.9 eV. Sorted afterwards, those with a face that is said to be made neutral by a partly filled plane, or with a warning of a field, did no better than predicting no change, and those with a gap of over 6 eV were about 1.2 eV off. The work and the dipole are unchecked. About a fifth of the library was added after this comparison: most of its magnets, ordered alloys and semimetals, every crystal of over 24 atoms, and those with Pr, Nd or a noble gas.", "properties": {"valence offset": {"bar": "missed, with a mean error in a change of 0.92 eV, against a bar of 0.35 and 1.76 for predicting no change", "least_change_taken_as_resolved": "0.95 eV"}, "conduction offset": {"bar": "missed, with a mean error in a change of 0.70 eV, against a bar of 0.35 and 1.42 for predicting no change", "least_change_taken_as_resolved": "0.95 eV"}}}, "warnings": ["Only those faces of Zn₃P₂ that have small cells were tried, so it may have one of lower energy.", "Nothing tests how far the two crystals would react in time, or whether this interface could be grown. Other faces, endings or oxygen contents can give very different values."], "caution": "Some of these results are doubtful; see the notes after them.", "substrate": {"formula": "AgIn5Se8", "space_group": "P-42m", "lattice_lengths_A": [5.809, 5.809, 11.733], "face": "(001)", "cells_in_the_ending": 2, "outer_planes_before_relaxing": "Ag, Se₄ at 1.4 Å, In₄ at 2.9 Å", "on_the_relaxed_bare_face": "each element's outermost atom lies at a depth of 0.0 Å for Ag, 0.1 Å for Se and 1.7 Å for In", "hse06_gap_eV": 1.18, "r2scan_rvv10_gap_without_spin_orbit_coupling_eV": 0.64, "spin_orbit_coupling_included": true, "bare_ionisation_energy_eV": 6.03, "bare_electron_affinity_eV": 4.85}, "film": {"formula": "Zn3P2", "space_group": "P4_2/nmc", "lattice_lengths_A": [7.996, 7.996, 11.306], "face": "(001)", "cells_in_the_ending": 1, "outer_planes_before_relaxing": "Zn₂, P₂ at 1.2 Å, Zn₄ at 2.7 Å (the cut goes through a plane of P₄, and leaves it partly filled, with P₂)", "on_the_relaxed_bare_face": "each element's outermost atom lies at a depth of 0.0 Å for Zn and 0.6 Å for P", "note": "The lattice lengths are the unstrained crystal's, and the bare levels the strained film's.", "hse06_gap_eV": 1.17, "r2scan_rvv10_gap_without_spin_orbit_coupling_eV": 0.67, "spin_orbit_coupling_included": true, "bare_ionisation_energy_eV": 3.39, "bare_electron_affinity_eV": 2.22}, "fit": "2 cells of Zn₃P₂(001) on 4 of AgIn₅Se₈(001), with [110] along [010], in 135.0 Å² and 272 atoms; the film is strained by +2.7% and +2.7% in the plane and −2.7% along its normal", "values": {"valence_offset_eV": 1.57, "conduction_offset_eV": 1.56, "work_of_separation_J_per_m2": 0.62, "shortest_distance_across_A": 2.48, "interface_dipole_eV": -1.07, "alignment": "a broken gap (type III), with the lower conduction edge in AgIn₅Se₈ and the higher valence edge in Zn₃P₂"}, "standard_errors": {"valence_offset_eV": 0.2, "conduction_offset_eV": 0.2, "interface_dipole_eV": 0.2}, "definitions": {"valence_offset_eV": "The film's valence edge less the substrate's.", "conduction_offset_eV": "The film's conduction edge less the substrate's.", "work_of_separation_J_per_m2": "The energy to part the interface into two relaxed slabs, with the film still strained.", "shortest_distance_across_A": "The shortest distance between an atom of the substrate and one of the film.", "interface_dipole_eV": "How far joining raises the film's levels against the substrate's, from where a common vacuum level puts them.", "standard_errors": "Rough allowances for tied endings, a field in a slab, charge in r²SCAN's bands or a semimetal's gap on the k-mesh. They aren't statistical, and leave out the method's own error."}, "search": ["the learned potential PET-MAD, with D3's dispersion, relaxed 64 placings of 2 pairs of endings, and has a work of separation of 0.80 J/m² for this one", "AgIn₅Se₈(001) is made neutral by a partly filled outer plane, and ends, before relaxing and in 2 cells of its face, in Ag, Se₄ at 1.4 Å, In₄ at 2.9 Å", "Zn₃P₂ ends, before relaxing and in one cell of its face, in Zn₂, P₂ at 1.2 Å, Zn₄ at 2.7 Å (the cut goes through a plane of P₄, and leaves it partly filled, with P₂)"], "other_endings": ["in the same DFT with Zn₃P₂ ending in P₂, Zn₂ at 1.2 Å, Zn₄ at 1.6 Å, P₄ at 2.9 Å (the cut goes through a plane of P₄, and leaves it partly filled, with P₂), which ranks 0.15 J/m² behind: valence offset +1.57 eV, conduction offset +1.56 eV, dipole +0.60 eV and work of separation 0.46 J/m², with a bare ionisation energy of 5.06 eV for Zn₃P₂ and P–Ag nearest across (its joined cell's furthest atom, of Zn, moved 2.05 Å; less sure, for charge in r²SCAN's own bands, a rearranged joined cell and the start of a reaction or of mixing)"], "bonding": "shortest distance across 2.48 Å (Zn–Se, the film's atom first); contacts within 1.17 times their covalent radii and 0.7 Å of both atoms' shortest: Zn–Se 5.9 per nm² at 2.48–2.76 Å, P–Ag 1.5 per nm² at 2.53–2.82 Å, Zn–Ag 2.2 per nm² at 2.67–2.75 Å", "structure": {"cell_A": [[0.0, 11.618, 0.0], [-11.618, 0.0, 0.0], [0.0, 0.0, 60.48]], "symbols": "Ag Se Se Se Se In In In In Se Se Se Se In In Se Se Se Se In In In In Se Se Se Se Ag Ag Se Se Se Se In In In In Se Se Se Se In In Se Se Se Se In In In In Se Se Se Se Ag Ag Se Se Se Se In In In In Se Se Se Se In In Se Se Se Se In In In In Se Se Se Se Ag Ag Se Se Se Se In In In In Se Se Se Se In In Se Se Se Se In In In In Se Se Se Se Ag Zn Zn P P Zn Zn Zn Zn P P P P Zn Zn Zn Zn Zn Zn P P P P Zn Zn Zn Zn Zn Zn P P P P Zn Zn Zn Zn Zn Zn P P P P Zn Zn Zn Zn Zn Zn P P P P Zn Zn Zn Zn Zn Zn P P P P Zn Zn Zn Zn Zn Zn P P P P Zn Zn Zn Zn P P Zn Zn Zn Zn P P Zn Zn Zn Zn P P P P Zn Zn Zn Zn Zn Zn P P P P Zn Zn Zn Zn Zn Zn P P P P Zn Zn Zn Zn Zn Zn P P P P Zn Zn Zn Zn Zn Zn P P P P Zn Zn Zn Zn Zn Zn P P P P Zn Zn Zn Zn Zn Zn P P P P Zn Zn Zn Zn P P Zn Zn", "substrate_atoms": 112, "positions_from_the_learned_potential_A": [[-0.0, 0.0, 7.16], [-1.73, 1.73, 7.36], [-4.37, 4.37, 7.29], [-7.25, 1.46, 7.3], [-9.89, 4.08, 7.36], [-11.62, 2.91, 8.9], [-3.01, 11.6, 8.85], [-5.81, 2.91, 8.8], [-8.6, 0.02, 8.85], [-1.34, 4.53, 10.53], [-4.52, 1.35, 10.55], [-7.1, 4.46, 10.55], [-10.28, 1.29, 10.53], [-2.9, 2.9, 11.86], [-8.71, 2.9, 11.86], [-1.31, 1.31, 13.17], [-4.5, 4.5, 13.17], [-7.11, 1.31, 13.17], [-10.31, 4.5, 13.17], [-2.9, 0.0, 14.85], [0.0, 2.9, 14.85], [-8.71, 0.0, 14.85], [-5.81, 2.9, 14.85], [-1.6, 4.21, 16.37], [-4.21, 1.6, 16.37], [-7.41, 4.21, 16.37], [-10.02, 1.6, 16.37], [0.0, 0.0, 17.73], [-5.81, 0.0, 17.73], [-1.6, 1.6, 19.09], [-4.21, 4.21, 19.09], [-7.41, 1.6, 19.09], [-10.02, 4.21, 19.09], [0.0, 2.9, 20.61], [-2.9, 0.0, 20.61], [-5.81, 2.9, 20.61], [-8.71, 0.0, 20.61], [-1.31, 4.5, 22.29], [-4.5, 1.31, 22.29], [-7.11, 4.5, 22.29], [-10.31, 1.31, 22.29], [-2.9, 2.9, 23.6], [-8.71, 2.9, 23.6], [-1.34, 1.35, 25.03], [-4.48, 4.5, 24.98], [-7.17, 1.27, 24.98], [-10.33, 4.45, 25.0], [-2.88, 11.59, 26.67], [-0.0, 2.9, 26.71], [-8.76, 0.02, 26.68], [-5.79, 2.84, 26.55], [-1.5, 4.33, 28.23], [-4.19, 1.64, 28.17], [-7.51, 4.08, 28.06], [-10.3, 1.31, 28.25], [-7.29, 10.25, 30.97], [-0.0, 5.81, 7.16], [-1.73, 7.54, 7.36], [-4.37, 10.18, 7.29], [-7.25, 7.27, 7.3], [-9.89, 9.89, 7.36], [-11.62, 8.72, 8.9], [-3.01, 5.8, 8.85], [-5.81, 8.72, 8.8], [-8.6, 5.83, 8.85], [-1.34, 10.34, 10.53], [-4.52, 7.16, 10.55], [-7.1, 10.27, 10.55], [-10.28, 7.1, 10.53], [-2.9, 8.71, 11.86], [-8.71, 8.71, 11.86], [-1.31, 7.11, 13.17], [-4.5, 10.31, 13.17], [-7.11, 7.11, 13.17], [-10.31, 10.31, 13.17], [-2.9, 5.81, 14.85], [0.0, 8.71, 14.85], [-8.71, 5.81, 14.85], [-5.81, 8.71, 14.85], [-1.6, 10.02, 16.37], [-4.21, 7.41, 16.37], [-7.41, 10.02, 16.37], [-10.02, 7.41, 16.37], [0.0, 5.81, 17.73], [-5.81, 5.81, 17.73], [-1.6, 7.41, 19.09], [-4.21, 10.02, 19.09], [-7.41, 7.41, 19.09], [-10.02, 10.02, 19.09], [0.0, 8.71, 20.61], [-2.9, 5.81, 20.61], [-5.81, 8.71, 20.61], [-8.71, 5.81, 20.61], [-1.31, 10.31, 22.29], [-4.5, 7.11, 22.29], [-7.11, 10.31, 22.29], [-10.31, 7.11, 22.29], [-2.9, 8.71, 23.6], [-8.71, 8.71, 23.6], [-1.28, 7.16, 24.98], [-4.47, 10.32, 25.0], [-7.15, 7.12, 25.02], [-10.28, 10.27, 25.02], [-2.81, 5.77, 26.58], [-0.0, 8.72, 26.68], [-8.82, 5.84, 26.62], [-5.82, 8.75, 26.61], [-1.33, 10.28, 28.23], [-4.09, 7.48, 28.09], [-7.25, 10.19, 28.2], [-10.08, 7.36, 28.23], [-5.82, 5.79, 28.47], [-2.89, 2.86, 53.32], [-0.05, 0.02, 53.31], [-10.16, 10.18, 52.76], [-1.45, 1.46, 52.49], [-11.33, 9.0, 51.09], [-8.98, 11.35, 51.09], [-0.26, 2.64, 50.8], [-2.63, 0.28, 50.79], [-10.09, 1.44, 49.97], [-1.43, 10.1, 49.97], [-4.42, 1.49, 49.96], [-1.46, 4.44, 49.96], [-2.74, 2.77, 48.77], [-0.15, 0.16, 48.77], [-3.12, 8.93, 48.76], [-5.58, 11.42, 48.76], [-8.68, 0.04, 48.26], [-0.02, 8.71, 48.26], [-10.16, 10.18, 47.27], [-1.44, 1.46, 47.25], [-1.44, 7.27, 47.17], [-4.35, 10.17, 47.15], [-0.01, 2.9, 46.1], [-2.87, 0.02, 46.1], [-11.4, 11.45, 45.72], [-3.11, 3.09, 45.72], [-6.0, 0.19, 45.61], [-2.69, 8.54, 45.61], [-10.21, 1.49, 44.45], [-1.41, 10.23, 44.46], [-4.29, 1.43, 44.46], [-1.48, 4.31, 44.46], [-8.53, 0.22, 43.3], [-0.17, 8.52, 43.31], [-3.07, 11.42, 43.19], [-11.44, 3.13, 43.19], [-2.89, 2.89, 42.82], [-0.01, 0.03, 42.82], [-10.16, 10.18, 41.76], [-1.45, 7.27, 41.75], [-1.45, 1.46, 41.66], [-4.35, 10.18, 41.65], [-5.82, 0.03, 40.59], [-2.89, 8.7, 40.59], [-11.44, 8.93, 40.22], [-8.88, 11.41, 40.22], [-0.17, 2.71, 40.1], [-2.72, 0.22, 40.11], [-10.1, 1.43, 38.96], [-1.48, 10.13, 38.96], [-4.41, 1.49, 38.96], [-1.41, 4.42, 38.95], [-2.69, 2.73, 37.8], [-0.2, 0.19, 37.8], [-3.11, 8.9, 37.69], [-5.59, 11.45, 37.69], [-8.68, 0.02, 37.32], [-0.02, 8.71, 37.32], [-10.16, 10.18, 36.26], [-1.44, 1.46, 36.3], [-1.43, 7.27, 36.19], [-4.35, 10.18, 36.18], [-0.13, 3.0, 35.17], [-2.9, 0.08, 35.13], [-11.39, 11.43, 34.65], [-3.19, 3.19, 34.57], [-5.97, 0.2, 34.61], [-2.69, 8.59, 34.65], [-10.25, 1.52, 33.52], [-1.43, 10.26, 33.48], [-4.29, 1.45, 33.45], [-1.45, 4.31, 33.47], [-8.47, 0.41, 32.6], [-0.3, 8.42, 32.52], [-3.18, 11.33, 32.34], [-11.32, 3.24, 32.33], [-1.39, 7.28, 30.82], [-4.35, 10.23, 30.69], [-5.61, 0.25, 29.61], [-2.69, 8.88, 29.87], [-8.7, 8.67, 53.32], [-5.86, 5.83, 53.31], [-4.35, 4.37, 52.76], [-7.26, 7.27, 52.49], [-5.52, 3.19, 51.09], [-3.17, 5.54, 51.09], [-6.07, 8.45, 50.8], [-8.44, 6.09, 50.79], [-4.28, 7.25, 49.97], [-7.24, 4.29, 49.97], [-10.23, 7.3, 49.96], [-7.27, 10.25, 49.96], [-8.55, 8.57, 48.77], [-5.96, 5.97, 48.77], [-8.93, 3.12, 48.76], [-11.39, 5.61, 48.76], [-2.88, 5.85, 48.26], [-5.83, 2.9, 48.26], [-4.35, 4.37, 47.27], [-7.25, 7.27, 47.25], [-7.25, 1.46, 47.17], [-10.16, 4.37, 47.15], [-5.82, 8.71, 46.1], [-8.68, 5.83, 46.1], [-5.59, 5.64, 45.72], [-8.91, 8.9, 45.72], [-0.19, 6.0, 45.61], [-8.5, 2.73, 45.61], [-4.4, 7.3, 44.45], [-7.22, 4.42, 44.46], [-10.1, 7.24, 44.46], [-7.29, 10.12, 44.46], [-2.72, 6.02, 43.3], [-5.98, 2.71, 43.31], [-8.88, 5.61, 43.19], [-5.63, 8.93, 43.19], [-8.7, 8.7, 42.82], [-5.82, 5.84, 42.82], [-4.35, 4.37, 41.76], [-7.25, 1.46, 41.75], [-7.26, 7.27, 41.66], [-10.16, 4.37, 41.65], [-0.01, 5.84, 40.59], [-8.7, 2.89, 40.59], [-5.63, 3.12, 40.22], [-3.07, 5.6, 40.22], [-5.98, 8.52, 40.1], [-8.53, 6.03, 40.11], [-4.29, 7.24, 38.96], [-7.29, 4.32, 38.96], [-10.22, 7.3, 38.96], [-7.22, 10.23, 38.95], [-8.5, 8.54, 37.8], [-6.01, 6.0, 37.8], [-8.91, 3.09, 37.69], [-11.4, 5.64, 37.69], [-2.87, 5.83, 37.32], [-5.83, 2.9, 37.32], [-4.35, 4.37, 36.26], [-7.25, 7.27, 36.3], [-7.25, 1.46, 36.18], [-10.15, 4.37, 36.19], [-5.75, 8.61, 35.16], [-8.73, 5.91, 35.13], [-5.57, 5.56, 34.61], [-9.01, 8.95, 34.6], [-0.17, 6.0, 34.6], [-8.57, 2.79, 34.67], [-4.36, 7.27, 33.51], [-7.26, 4.42, 33.47], [-10.09, 7.23, 33.45], [-7.26, 10.09, 33.5], [-2.53, 6.17, 32.49], [-6.16, 2.57, 32.52], [-9.0, 5.47, 32.3], [-5.38, 8.98, 32.35], [-7.26, 1.41, 30.81], [-10.19, 4.37, 30.69], [-11.61, 5.86, 29.67], [-8.9, 2.69, 29.86]], "relaxed_positions_A": [[-0.0, 0.0, 7.16], [-1.73, 1.73, 7.36], [-4.37, 4.37, 7.29], [-7.25, 1.46, 7.3], [-9.89, 4.08, 7.36], [-11.62, 2.91, 8.9], [-3.01, 11.6, 8.85], [-5.81, 2.91, 8.8], [-8.6, 0.02, 8.85], [-1.34, 4.53, 10.53], [-4.52, 1.35, 10.55], [-7.1, 4.46, 10.55], [-10.28, 1.29, 10.53], [-2.9, 2.9, 11.86], [-8.71, 2.9, 11.86], [-1.31, 1.31, 13.17], [-4.5, 4.5, 13.17], [-7.11, 1.31, 13.17], [-10.31, 4.5, 13.17], [-2.9, 0.0, 14.85], [0.0, 2.9, 14.85], [-8.71, 0.0, 14.85], [-5.81, 2.9, 14.85], [-1.6, 4.21, 16.37], [-4.21, 1.6, 16.37], [-7.41, 4.21, 16.37], [-10.02, 1.6, 16.37], [0.0, 0.0, 17.73], [-5.81, 0.0, 17.73], [-1.6, 1.6, 19.09], [-4.21, 4.21, 19.09], [-7.41, 1.6, 19.09], [-10.02, 4.21, 19.09], [0.0, 2.9, 20.61], [-2.9, 0.0, 20.61], [-5.81, 2.9, 20.61], [-8.71, 0.0, 20.61], [-1.31, 4.5, 22.29], [-4.5, 1.31, 22.29], [-7.11, 4.5, 22.29], [-10.31, 1.31, 22.29], [-2.9, 2.9, 23.6], [-8.71, 2.9, 23.6], [-1.33, 1.34, 24.99], [-4.49, 4.51, 24.95], [-7.17, 1.26, 24.95], [-10.34, 4.45, 24.97], [-2.89, 11.61, 26.66], [-0.01, 2.9, 26.69], [-8.76, -0.0, 26.67], [-5.8, 2.85, 26.55], [-1.48, 4.35, 28.22], [-4.19, 1.65, 28.15], [-7.5, 4.11, 28.08], [-10.29, 1.33, 28.23], [-7.33, 10.22, 30.97], [-0.0, 5.81, 7.16], [-1.73, 7.54, 7.36], [-4.37, 10.18, 7.29], [-7.25, 7.27, 7.3], [-9.89, 9.89, 7.36], [-11.62, 8.72, 8.9], [-3.01, 5.8, 8.85], [-5.81, 8.72, 8.8], [-8.6, 5.83, 8.85], [-1.34, 10.34, 10.53], [-4.52, 7.16, 10.55], [-7.1, 10.27, 10.55], [-10.28, 7.1, 10.53], [-2.9, 8.71, 11.86], [-8.71, 8.71, 11.86], [-1.31, 7.11, 13.17], [-4.5, 10.31, 13.17], [-7.11, 7.11, 13.17], [-10.31, 10.31, 13.17], [-2.9, 5.81, 14.85], [0.0, 8.71, 14.85], [-8.71, 5.81, 14.85], [-5.81, 8.71, 14.85], [-1.6, 10.02, 16.37], [-4.21, 7.41, 16.37], [-7.41, 10.02, 16.37], [-10.02, 7.41, 16.37], [0.0, 5.81, 17.73], [-5.81, 5.81, 17.73], [-1.6, 7.41, 19.09], [-4.21, 10.02, 19.09], [-7.41, 7.41, 19.09], [-10.02, 10.02, 19.09], [0.0, 8.71, 20.61], [-2.9, 5.81, 20.61], [-5.81, 8.71, 20.61], [-8.71, 5.81, 20.61], [-1.31, 10.31, 22.29], [-4.5, 7.11, 22.29], [-7.11, 10.31, 22.29], [-10.31, 7.11, 22.29], [-2.9, 8.71, 23.6], [-8.71, 8.71, 23.6], [-1.28, 7.16, 24.95], [-4.47, 10.33, 24.96], [-7.14, 7.11, 24.98], [-10.3, 10.28, 24.97], [-2.82, 5.77, 26.58], [0.0, 8.72, 26.67], [-8.81, 5.84, 26.61], [-5.84, 8.76, 26.6], [-1.35, 10.27, 28.21], [-4.12, 7.47, 28.09], [-7.22, 10.23, 28.2], [-10.08, 7.36, 28.22], [-5.8, 5.78, 28.7], [-2.91, 2.87, 53.31], [-0.06, 0.03, 53.3], [-10.17, 10.19, 52.75], [-1.47, 1.47, 52.49], [-11.35, 9.01, 51.08], [-8.99, 11.35, 51.08], [-0.28, 2.65, 50.79], [-2.64, 0.29, 50.79], [-10.1, 1.44, 49.96], [-1.44, 10.1, 49.96], [-4.43, 1.49, 49.95], [-1.47, 4.45, 49.96], [-2.75, 2.77, 48.76], [-0.16, 0.17, 48.77], [-3.13, 8.94, 48.76], [-5.6, 11.43, 48.75], [-8.7, 0.04, 48.25], [-0.03, 8.72, 48.26], [-10.17, 10.19, 47.26], [-1.46, 1.47, 47.24], [-1.45, 7.28, 47.16], [-4.36, 10.18, 47.14], [-0.03, 2.91, 46.09], [-2.88, 0.03, 46.09], [-11.41, 11.46, 45.71], [-3.12, 3.1, 45.72], [-6.02, 0.19, 45.6], [-2.7, 8.55, 45.6], [-10.23, 1.5, 44.45], [-1.43, 10.24, 44.45], [-4.31, 1.44, 44.45], [-1.49, 4.32, 44.45], [-8.54, 0.22, 43.3], [-0.18, 8.52, 43.3], [-3.09, 11.42, 43.18], [-11.45, 3.13, 43.18], [-2.9, 2.89, 42.81], [-0.03, 0.04, 42.81], [-10.17, 10.18, 41.75], [-1.46, 7.28, 41.74], [-1.46, 1.47, 41.65], [-4.36, 10.18, 41.64], [-5.83, 0.04, 40.58], [-2.9, 8.7, 40.59], [-11.45, 8.94, 40.22], [-8.9, 11.42, 40.21], [-0.18, 2.71, 40.1], [-2.74, 0.22, 40.1], [-10.12, 1.44, 38.95], [-1.49, 10.13, 38.95], [-4.42, 1.5, 38.95], [-1.43, 4.43, 38.94], [-2.7, 2.74, 37.8], [-0.21, 0.2, 37.8], [-3.12, 8.91, 37.68], [-5.6, 11.46, 37.68], [-8.69, 0.03, 37.31], [-0.03, 8.72, 37.31], [-10.17, 10.19, 36.25], [-1.45, 1.47, 36.28], [-1.45, 7.27, 36.17], [-4.37, 10.19, 36.16], [-0.08, 2.96, 35.16], [-2.86, 0.03, 35.14], [-11.38, 11.42, 34.63], [-3.16, 3.16, 34.61], [-5.96, 0.2, 34.6], [-2.68, 8.56, 34.59], [-10.25, 1.51, 33.49], [-1.43, 10.25, 33.45], [-4.3, 1.47, 33.45], [-1.47, 4.31, 33.46], [-8.44, 0.41, 32.59], [-0.3, 8.41, 32.48], [-3.19, 11.35, 32.36], [-11.34, 3.24, 32.33], [-1.4, 7.28, 30.78], [-4.34, 10.22, 30.7], [-5.57, 0.27, 29.67], [-2.71, 8.88, 29.87], [-8.72, 8.68, 53.31], [-5.87, 5.84, 53.3], [-4.36, 4.38, 52.75], [-7.27, 7.28, 52.49], [-5.54, 3.2, 51.08], [-3.18, 5.54, 51.08], [-6.09, 8.46, 50.79], [-8.45, 6.1, 50.79], [-4.29, 7.25, 49.96], [-7.25, 4.3, 49.96], [-10.24, 7.3, 49.95], [-7.28, 10.26, 49.96], [-8.56, 8.58, 48.76], [-5.97, 5.97, 48.77], [-8.94, 3.13, 48.76], [-11.41, 5.62, 48.75], [-2.89, 5.85, 48.25], [-5.84, 2.91, 48.26], [-4.36, 4.38, 47.26], [-7.27, 7.28, 47.24], [-7.26, 1.47, 47.16], [-10.17, 4.37, 47.14], [-5.84, 8.71, 46.09], [-8.69, 5.83, 46.09], [-5.6, 5.65, 45.71], [-8.93, 8.91, 45.72], [-0.21, 6.0, 45.6], [-8.51, 2.74, 45.6], [-4.42, 7.31, 44.45], [-7.24, 4.43, 44.45], [-10.12, 7.25, 44.45], [-7.3, 10.13, 44.45], [-2.73, 6.03, 43.3], [-5.99, 2.71, 43.3], [-8.9, 5.61, 43.18], [-5.64, 8.94, 43.18], [-8.71, 8.7, 42.81], [-5.83, 5.85, 42.81], [-4.36, 4.38, 41.75], [-7.27, 1.47, 41.74], [-7.27, 7.28, 41.65], [-10.17, 4.37, 41.64], [-0.03, 5.85, 40.58], [-8.71, 2.9, 40.59], [-5.64, 3.13, 40.22], [-3.09, 5.61, 40.21], [-5.99, 8.52, 40.1], [-8.55, 6.03, 40.1], [-4.31, 7.25, 38.95], [-7.3, 4.32, 38.95], [-10.23, 7.31, 38.95], [-7.24, 10.24, 38.94], [-8.51, 8.55, 37.8], [-6.02, 6.01, 37.8], [-8.93, 3.1, 37.68], [-11.41, 5.65, 37.68], [-2.88, 5.84, 37.31], [-5.84, 2.91, 37.31], [-4.36, 4.38, 36.25], [-7.27, 7.27, 36.27], [-7.26, 1.47, 36.16], [-10.16, 4.38, 36.18], [-5.74, 8.61, 35.15], [-8.71, 5.87, 35.12], [-5.57, 5.56, 34.6], [-8.99, 8.92, 34.64], [-0.19, 6.01, 34.58], [-8.56, 2.79, 34.62], [-4.37, 7.25, 33.47], [-7.25, 4.43, 33.43], [-10.1, 7.25, 33.44], [-7.29, 10.09, 33.5], [-2.53, 6.16, 32.46], [-6.16, 2.57, 32.51], [-9.0, 5.5, 32.31], [-5.41, 8.98, 32.36], [-7.26, 1.41, 30.78], [-10.18, 4.38, 30.69], [-11.6, 5.86, 29.69], [-8.9, 2.71, 29.87]], "largest_force_eV_per_A": 0.021}, "notes_on_the_results": {"warnings": ["AgIn₅Se₈'s bare levels, and so the dipole, are those of its partly filled plane, and may be far from a real surface's. So may the line-up, where the crystals hardly bond.", "Zn₃P₂'s bare levels, and so the dipole, are those of its partly filled plane, and may be far from a real surface's. So may the line-up, where the crystals hardly bond.", "In r²SCAN's narrower gaps the two crystals' bands overlap, so charge that passes between them may make the offsets too small.", "The joined cell has rearranged, moving an atom of Ag in AgIn₅Se₈ by 2.6 Å, and another search could end elsewhere.", "The crystals have begun to react or mix, and the values include that. These atoms have lost at least half of their shortest bonds to their own crystal, and are bonded to the other: 1 Ag of AgIn₅Se₈ (from Se to P)."]}, "run_times": ["structure search with the learned potential PET-MAD and D3 (272 atoms): 1,021 s on 16 vCPUs (AMD EPYC).", "r²SCAN+rVV10 potentials and edges of a bulk crystal in our DFT code, 2 runs (14 to 40 atoms): 7 to 21 s each on 16 vCPUs (AMD EPYC).", "HSE06 band edges of a bulk crystal in our DFT code (14 atoms): 17 s on 16 vCPUs (AMD EPYC).", "HSE06 band edges of a bulk crystal in our DFT code (40 atoms): 12 s on 60 vCPUs (AMD EPYC).", "r²SCAN+rVV10 relaxation of a slab in our DFT code, 5 runs (112 to 272 atoms): 135 to 1,769 s each on 16 vCPUs (AMD EPYC, Intel Xeon).", "r²SCAN+rVV10 single point of a slab in our DFT code, 5 runs (112 to 272 atoms): 81 to 535 s each on 16 vCPUs (AMD EPYC, Intel Xeon)."]}